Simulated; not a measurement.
{"formula": "CaPd5B2", "space_group": "Immm", "property": "plasma frequency and Fermi velocity", "method": {"name": "r²SCAN", "program": "The DFT code and BoltzTraP2 26.3.1", "known_error": "In our tests on 28 metals, its plasma frequencies missed the measured ones by 13% in the median and were mostly too high, most of all in the magnets Fe and FeSn, at 1.7 and 2.6 times the measured."}, "notes": ["BoltzTraP2 interpolated the bands from 298 irreducible k-points. The sums over the Fermi surface are at 300 K, without spin–orbit coupling. The plasma frequency is Drude's, unscreened. All electrons are taken to have one mean free path λ, which isn't calculated. Correlations that make electrons heavier are left out."], "structure": {"cell": {"a": 3.96, "b": 6.204, "c": 9.379}, "sites": [["Ca", "2a", 0, 0, 0], ["Pd", "2d", 0.5, 0, 0.5], ["Pd", "8l", 0, 0.2145, 0.3441], ["B", "4j", 0.5, 0, 0.2749]], "relaxed_in": "r²SCAN", "starting_structure": "a guess, made by putting other elements into a known structure and scaling its cell"}, "values": {"plasma_frequency_eV": 4.27, "rms_fermi_velocity_1e5_m_per_s": 7.32, "resistivity_times_mean_free_path_1e-16_ohm_m2": 20.3, "lowest_plasma_frequency_eV": 3.54, "highest_plasma_frequency_eV": 5.14, "resistivity_times_mean_free_path_along_best_axis_1e-16_ohm_m2": 15.2, "resistivity_times_mean_free_path_along_worst_axis_1e-16_ohm_m2": 28.6}, "ground_state": {"method": "r²SCAN", "program": "dft", "energy_above_hull_meV_per_atom": 106, "magnetic_order": "none"}, "notes_on_the_results": {"notes": ["The plasma frequency is 5.14 eV along b, 3.96 along c and 3.54 along a, with a root mean square of 4.27. On their own k-mesh, these sums have 0.19 states per eV and atom at the Fermi level.", "The resistivity times λ is 15.2 × 10⁻¹⁶ Ω m² along b, 21.3 along c and 28.6 along a, with a harmonic mean of 20.3."]}, "run_times": {"this_property": ["r²SCAN single point with band energies (8 atoms, 540 k-points, bands at 112 k-points): 17 s on 4 vCPUs (AMD EPYC).", "r²SCAN single point with band energies, 2 runs (8 atoms, 540 k-points): 11 s (bands at 298 k-points) and 12 s (bands at 320 k-points) on 16 vCPUs (AMD EPYC).", "BoltzTraP2, band interpolation and Boltzmann transport, 2 runs (8 atoms, 3 bands): 8 s (112 irreducible k-points) and 8 s (298 irreducible k-points) on 4 vCPUs (AMD EPYC).", "Together these used 8.3 vCPU-minutes."]}}